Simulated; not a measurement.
{"series": "Pairs of In on a site of Ga with a defect between the sites in β-Ga2O3, at the charge +1", "what_changes": "the partner", "about": "These values are gathered from the members' own records, and the series may have further members that aren't given here. A pair of members is compared in the methods that have both. The methods disagree on it if two put it in opposite orders, each by more than any stated margin, and it's otherwise too close to tell if one is within that margin. Signs are counted likewise. A percentage is null where the mean size is within the margin. Agreement between methods doesn't show that they're right.", "quantities": [{"quantity": "the relaxation volume with the Fermi level tied to the conduction band's edge, in Å³", "methods_and_checks": ["Plane-wave PAW DFT, from supercells' stresses, with each method on its own lattice. Against measurements, and as a share of their mean size, HSE06 missed the volumes of 12 dopants in Si, Ge, GaAs and diamond by 20% on average, the pressure shifts of 16 levels in Si, Ge, GaAs and InP by 19%, and the traceless dipoles of 6 defects in Si and diamond by 26%, with every clear sign right. Most of those levels' shifts are largely the band's own. No other host was checked, and so no oxide or nitride."], "members": [{"member": "an interstitial Ga", "HSE06": 36.8, "DD-r²SCAN": 35.4, "r²SCAN": 36.1}, {"member": "an interstitial O", "note": "In the search this pair lay above its separated parts at every Fermi level, so it isn't bound, and would last only while they can't move.", "HSE06": 24.0, "DD-r²SCAN": 23.4, "r²SCAN": 23.2}], "agreement": {"margin": 0.7, "all methods": {"on_each_member's_sign": {"agree": 2, "disagree": 0}, "on_each_pair's_order": {"agree": 1, "disagree": 0}}, "DD-r²SCAN against HSE06": {"on_each_member's_sign": {"agree": 2, "disagree": 0}, "on_each_pair's_order": {"agree": 1, "disagree": 0}, "mean_difference": -1.0, "mean_absolute_difference_as_percent_of_the_mean_size": 3.3, "mean_absolute_difference_in_changes_between_members_as_percent_of_their_mean_size": 6.2}, "r²SCAN against HSE06": {"on_each_member's_sign": {"agree": 2, "disagree": 0}, "on_each_pair's_order": {"agree": 1, "disagree": 0}, "mean_difference": -0.75, "mean_absolute_difference_as_percent_of_the_mean_size": 2.5, "mean_absolute_difference_in_changes_between_members_as_percent_of_their_mean_size": 0.8}}}]}